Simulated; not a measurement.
{"formula": "RaAgF6", "space_group": "R-3m", "property": "band gap", "method": {"name": "HSE06, without phonons or spin–orbit coupling", "program": "The DFT code, with its own PAW data", "known_error": "We have no test on such magnets, and in our tests on 44 magnetic insulators of 3d metals HSE06 missed the measured gap by 0.7 eV on average."}, "notes": ["HSE06 with spin–orbit coupling isn't set up here for magnets.", "Spin–orbit coupling, which is left out, may change this gap.", "The remaining notes are on the crystal's structure and ground state.", "Nearly all the compounds of Ra from which the hull is built are copies of like elements' compounds, so a missing competing phase is likelier than usual.", "Without a U, r²SCAN can turn an insulating oxide or halide with moments into a metal.", "r²SCAN can give a metal moments that are too large, or that the real one lacks, and can choose the wrong order."], "caution": "The crystal's structure or ground state is in some doubt; see the notes after the results.", "values": {"band_gap_eV": 0.79, "gap_type": null, "least_direct_gap_eV": null, "band_gap_with_spin_orbit_eV": null, "sizes_of_the_largest_moments_within_atomic_spheres_μB": {"Ag": 0.44}}, "structure": {"cell": {"a": 7.661, "c": 7.371}, "sites": [["Ag", "3a", 0, 0, 0], ["Ra", "3b", 0, 0, 0.5], ["F", "18h", 0.1169, 0.8831, 0.167]], "relaxed_in": "r²SCAN", "starting_structure": "a guess, made by putting other elements into another crystal's structure, with its cell estimated from like compounds, by learned potentials and a fit to DFT's volumes"}, "ground_state": {"method": "r²SCAN", "program": "dft", "energy_above_hull_meV_per_atom": 0, "band_gap_eV": 0.0, "band_gap_with_spin_orbit_eV": 0.0, "magnetic_order": "ferromagnetic", "kind_of_order_is_decided_in_this_method": false}, "notes_on_the_results": {"notes": ["By itself the majority spin has a gap of 0.79 eV, and the minority spin one of 3.35.", "The band edges were sought over the whole zone, but the least direct gap wasn't.", "HSE06's state is the lowest that the DFT code found in a search among other orbitals, spin states and valences, in the ground state's cell and magnetic order.", "It lies 26 meV per atom below the state that HSE06 reaches without a search, which has no gap.", "Its orbitals appear to be complex ones, which carry currents even without spin–orbit coupling, since the DFT code gave up the symmetry between k and −k for them.", "Exact exchange can favour those in a structure that is held symmetric, whereas a distortion might favour real orbitals, with another gap.", "The search can miss a lower state, and doesn't try orders of the charges or orbitals that need a larger cell.", "The gap is from a k-mesh of 128 points, and changes by under 1% on one of 396.", "The structure was relaxed as a metal's, since r²SCAN leaves it no gap.", "The remaining notes are on the crystal's structure and ground state.", "The magnetic order is undecided, since the lowest states are too close to rank with confidence.", "The Ag ions lie on a symmetry axis and, by a rough count from the net moment, may have their d level partly filled. Uniform strains that split it led to no clearly lower state, but no run started from a Jahn–Teller distortion that alternates from ion to ion. So r²SCAN could have missed a gap that needs such a distortion, or an order of the orbitals or charges."]}, "run_times": {"this_property": ["HSE06 single point (8 atoms, 128 k-points, spin-polarised): 55 s on 16 vCPUs (Intel Xeon).", "HSE06 search for a lower state of the electrons (8 atoms, 128 k-points, spin-polarised): 23 min on 16 vCPUs (Intel Xeon).", "HSE06 single point with a search for the band edges (8 atoms, 128 k-points, spin-polarised): 4.8 min on 16 vCPUs (Intel Xeon).", "HSE06 single point with a search for the band edges, on a denser k-mesh (8 atoms, 396 k-points, spin-polarised): 12 min on 16 vCPUs (Intel Xeon).", "Together these used 11 vCPU-hours."]}}